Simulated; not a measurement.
{"film": "amorphous In–Ga–Zn oxide (In:Ga:Zn = 5:1:6)", "defect": "an added N₂ molecule", "method": "Plane-wave PAW DFT in our DFT code, at the one k-point (¼, ¼, ¼) and at the film's own fixed lattice. r²SCAN found the structures, with the middle of a smooth cutoff at 330 eV in the searches and then at 540 eV. HSE06, DD-PBE0 and HISS are single points at those structures, at 510 eV. DD-PBE0 has 1/ε∞ = 0.256 of exact exchange, by the film's calculated ε∞, and HISS is a double range-separated hybrid. An even number of electrons was relaxed without spin, and then tested for a lower magnetic state in r²SCAN, but not in the hybrids. \"HSE06, relaxed\" is no single point, but has each structure converged again in HSE06. At each charge DFT relaxed starting structures about the site. Where a first round of those gave a form of the wanted sort, with an even number of electrons, a learned potential proposed more. The lowest form of that sort was taken, which needn't be the lowest in the cell. Where hops were searched, it then settled, step by step, into any lower minimum that it reaches with its charge kept, either over less than 0.2 eV or, if that minimum is no hop away, by a way no higher than its lowest hop. The film wasn't annealed about it. Only whole, neutral N₂ was searched. The first starts lay within about 3.5 Å of the chosen O, and were followed wherever they relaxed to. No dispersion correction was added, which would lower a molecule's energy in the film. Its turning and rattling are treated as harmonic vibrations, which is crude in a wide void. A hop moves the defect by over 1.5 Å, or changes which anions are bonded to each other. It keeps its charge all the way, and in r²SCAN has a barrier back of at least 0.15 eV. Ways on which the charge leaves for a band weren't aimed at, and don't count. A hop may only cross the void that it's in, and leaving that can take several times as much, so the lowest doesn't show how mobile it is. It starts beside its cell's widest void, so the barriers to leaving that are probably higher than those between narrower places. A hop's barrier is r²SCAN's highest saddle over the start, with no zero-point energy or correction for images. Where it has several, those within 0.1 eV of that one were tested too, and some lower ones, as where its prefactor is large. Its rate adds the waiting time over any of them that lengthens the wait by a quarter or more in some method. An untested one may still be the slowest. A rate is along that one way, and counts no time in any minimum but the start. A hop's end may fall further. A single hop may be undone, so these aren't the activation energies of diffusion. Rates are from harmonic transition-state theory with quantum modes and no thermal expansion, times Skodje and Truhlar's tunnelling factor for a parabolic barrier. A prefactor is one saddle's rate divided by exp(−barrier/kT), so it includes the zero-point energy, which the barrier leaves out. Every method's rate has r²SCAN's prefactor, in which any other mode within 15 cm⁻¹ of zero counts as 15. A hop is a site's lowest of its sort in r²SCAN, even where the defect would sooner ionise. A site has no value where none of that sort was converged, and may have none where its search suggests a lower one, so those that have one needn't be typical. Nor has it one in a method in which the hop is shallow, with a filled level at its start or a counted saddle over the conduction edge or within 0.3 eV of it. Of a site's hops that end with the same sort of bonds among anions, only the lowest counts, and none does where a lower way was left unjoined. Two sites that lead to one form and hop count once. Each quantity is over the sites that have it in all the methods shown, if there are at least four, and a method that lacks over a fifth of its sites isn't shown. Any groups are by the metals about the defect's anion at the start.", "film's_making": "The film is modelled by 7 cubic, periodic and stoichiometric cells of 162 atoms, with no surface and no hydrogen of their own. A learned potential cooled each from a melt, at 10 K/ps from 1,900 to 700 K, at no pressure. 1 more of this film's cells was dropped for beginning to crystallise. r²SCAN relaxed the cells to zero pressure, though a cube keeps a shear stress of about 1 GPa, and aged them: it put a vacancy (neutral, and +2) or a proton at each O, or a hydride beside each metal atom, relaxed, undid that and relaxed again, and kept any form that was over 0.04 eV lower with no O–O or metal–metal bond. A wider search can still find lower ones. A sputtered or ALD film isn't made so, and its structure may differ.", "known_errors": {"hops": "At 14 sites of seven such defects in two compositions, r²SCAN's search was repeated with about twice the starts and paths. Two, of F and Cl in an O's place, found lower starts and hadn't ended. Of the others' 14 lowest barriers, eight stayed within 0.05 eV, and six fell, by 3 to 23%, so a lower hop is often missed. Converged again in cells four times as large, in r²SCAN at the lower cutoff, 13 barriers moved by 0.06 eV (root mean square; 4% of their mean), and one of them by about 20%. Another, which moves 26 atoms, didn't converge there. At the same structures, 94 r²SCAN barriers, none of them O₂'s, differed in VASP by 0.05 eV (root mean square; 4% of their mean), and the oxide ion's by 9%. Against the RPA at the same structures, 131 barriers of F, Cl, N₂ and the oxide ion differed by 8% in r²SCAN, 4% in HSE06, 5% in DD-PBE0 and 14% in HISS (root mean squares, over their mean of 1.3 eV). These defects' prefactors weren't tested, and nor was the harmonic approximation."}, "lab_check": {"hops": "We know of no measured barrier or rate that is surely this defect's, so these values are unchecked."}, "density_g/cm³": 6.14, "sites": "7 in 7 cells, each an O that was chosen beside its cell's widest void", "sites_at_which_a_hop_was_found,_by_charge": {"0": 7}, "the barrier of the lowest hop found at charge 0 (N₂ moves to another place), in eV": {"sites": 7, "mean": {"r²SCAN": 1.7, "HSE06": 1.74, "DD-PBE0": 1.74, "HISS": 1.79}, "standard_deviation": {"r²SCAN": 0.36, "HSE06": 0.36, "DD-PBE0": 0.36, "HISS": 0.38}, "least": {"r²SCAN": 1.24, "HSE06": 1.24, "DD-PBE0": 1.25, "HISS": 1.29}, "most": {"r²SCAN": 2.36, "HSE06": 2.42, "DD-PBE0": 2.42, "HISS": 2.53}}, "log10 of the rate per second of the lowest hop found at charge 0 (N₂ moves to another place), at 100 °C": {"sites": 7, "mean": {"r²SCAN": -10.0, "HSE06": -10.5, "DD-PBE0": -10.5, "HISS": -11.3}, "standard_deviation": {"r²SCAN": 4.9, "HSE06": 4.9, "DD-PBE0": 4.9, "HISS": 4.9}}, "log10 of the rate per second of the lowest hop found at charge 0 (N₂ moves to another place), at 250 °C": {"sites": 7, "mean": {"r²SCAN": -3.4, "HSE06": -3.7, "DD-PBE0": -3.7, "HISS": -4.3}, "standard_deviation": {"r²SCAN": 3.5, "HSE06": 3.5, "DD-PBE0": 3.5, "HISS": 3.4}}, "log10 of the rate per second of the lowest hop found at charge 0 (N₂ moves to another place), at 400 °C": {"sites": 7, "mean": {"r²SCAN": 0.2, "HSE06": 0.0, "DD-PBE0": 0.0, "HISS": -0.4}, "standard_deviation": {"r²SCAN": 2.8, "HSE06": 2.7, "DD-PBE0": 2.7, "HISS": 2.6}}}